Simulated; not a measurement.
{"series": "Thermal ALD on ε-TaN(10-11) from Ta(N(CH3)2)5", "what_changes": "the co-reactant", "about": "These values are gathered from the members' own records, and the series may have further members that aren't given here. A pair of members is compared in the methods that have both. The methods disagree on it if two put it in opposite orders, each by more than any stated margin, and it's otherwise too close to tell if one is within that margin. Signs are counted likewise. A percentage is null where the mean size is within the margin. Agreement between methods doesn't show that they're right.", "quantities": [{"quantity": "the lowest temperature at which the film grows, limited or not, in K", "methods_and_checks": ["Our own mean-field simulations of thermal ALD on one face of the film, every 25 °C from 50 to 650 °C, with rate constants from plane-wave DFT: rev-vdW-DF2's structures and vibrations, and each functional's single points. Doses are 10 Pa of the precursor for 2 s and 100 Pa of each co-reactant for 10 s. optB88-vdW is close kin to rev-vdW-DF2, and RPBE has no dispersion, which can give a molecule a false barrier to landing. The model has only the film's own surface and buries free carbon only where a quantity says so, so it can miss the decomposition that ends a real window. It assumes that by-products never return, so that an uphill cycle can run, that a dose of Si or B limits itself, and that just one layer of a compound film can react in a cycle, and mixes freely. It also assumes that H and a co-reactant's own species don't crowd the precursor's, though in DFT's layers they do. Many windows rest on that, so a note gives rev-vdW-DF2's value with shared crowding where it differs. Each cycle has its own list of steps, whose choice can change a carbon-bearing precursor's growth hundreds of times, and decide whether there is any. A full layer can jam, since a step's products need their whole size in it, which can give a false lack of growth. Growth can be very sensitive to those sizes: making one residue 7% smaller cut one cycle's a hundredfold, and giving fragments that differ only in H their own sizes, in place of one, moved some onsets by over 200 K, in several functionals alike. Growth counts as the film's where it's near its composition, the precursor doesn't go on depositing with its residues, and no one foreign solid stays favoured, with over one atom a nm² of its foreign elements on the face, through all the doses (in unlimited growth, the precursor's) of the last cycle, or of most of the last ones where they swing. One usually is after some dose, so a real film may be impure. Growth doesn't count as self-limited where a longer dose of the precursor, or of a co-reactant with Al or Zn, was found to raise the deposit steeply, to several layers. All four functionals put every checked deposition from a halide, a carbonyl or RuO4 too far uphill, by about half of its enthalpy's mean size, so a lack of growth, or etching, may be false even where they agree. This model missed our pass mark against published processes (70% of each outcome right, and temperatures within 50 K, better than guessing their median and 75% in order). So did an earlier version, whose cases guided its changes. It ran at its own doses, on flat faces, and is fitted to no case, but wasn't built blind to any. Growth counted, self-limited or not, at any temperature that the paper tried, unless one foreign solid stayed favoured. The figures are rev-vdW-DF2's. Its new cases are too few for a pass. Of 6 processes that grew the metal, it grew it in 3, but all of those are just old cases with one more dose. In 6 that grew an oxide or a nitride, it grew no metal, but nothing else either. For 7 precursors, its temperatures of decomposition were a mean 219 K from the published ones (42% of the absolute temperature; +162 K with its sign), or 120 K (23%; +40 K) if their carbon can become graphite, against 85 K for guessing their median. Many of the published ones are only upper bounds, and one is disputed. On the old cases, which are no test of the changes, it grew the metal in 19 of the 24 that did (RPBE in 4, and rev-vdW-DF2 in 2 if every adsorbate crowds every other), and wrongly in 3 of the 11 that didn't. It was off by 78 K (16%; +58 K) in 18 lowest reported temperatures of growth, against 47 K for guessing, and by 267 K (50%; +255 K) in 8 of decomposition, or 126 K (24%; +37 K) with graphite, against 86 K. Temperatures outside 50 to 650 °C count as those ends, and without graphite 9 of the 15 precursors didn't decompose below 650 °C. Most of the processes that grew the metal burn the ligands of Ru, Rh or Ir, and none confirms the model's growth from a chloride, or of a silicide or an aluminide. The model also missed our pass mark on published processes for Co, Cu, Ni, Pt, W and four nitrides, with no silicide or aluminide among them. They were listed beforehand, but the model was then changed after runs on closely related cycles, and a few weren't calculated. In rev-vdW-DF2 it grew the metal in 13 of 15 that did (7 if every adsorbate crowds every other, and 4 in RPBE), though two of those were only a Cu precursor's own decomposition. The count stayed at 13 until more of nitrogen's steps were added, which made it 14, but that came after these results had been seen, so the gain is no test. It grew the metal in just 2 of 12 more that had been set aside as poorer tests. It grew a conducting nitride in 2 of 10 that did, and only from 450 °C. Of 28 that gave an oxide, another nitride or nothing, it wrongly grew the conductor in 11 (4 with that crowding), and nothing in 14. With O₂ or O₃ as the only co-reactant, all 12 processes of Co, Cu, Ni and W really gave oxides, but it gave the metal in 7. It was off by a mean 122 K (23% of the absolute temperature; +89 K with its sign) in 11 lowest reported temperatures of growth, most of all on the nitrides, against 79 K for guessing their median. In 11 temperatures of decomposition, many only bounds and none on Cu or Ni, it was off by 264 K (51%; +264 K), or 135 K (26%; +84 K) with graphite, against 66 K. Those figures count as 650 °C the 2 that didn't grow below that, and the 7 that didn't decompose (1 with graphite)."], "members": [{"member": "(CH3)2NNH2", "note": "None up to 923 K in rev-vdW-DF2, r²SCAN+rVV10, optB88-vdW and RPBE. On a nitride the model has only some of the states through which a real cycle may run, and the metal has to lose its halogens and organic ligands before it joins the film. That can decide the outcome, so a lack of growth may be false. The precursor's carbon has no sink in the model's main runs, so any that stays shuts the face, and limits the growth by assumption. A lack of deposition by the precursor alone, or a window's upper end, is therefore no sign that it's stable. In the other limit, if its carbon can also become graphite with no barrier, which may be too easy, the precursor alone first goes on depositing at 525 °C in rev-vdW-DF2. Only bare C atoms and chains become graphite, so any other fragments can jam the face, and delay that by over 100 K."}, {"member": "(CH3)3CNH2", "note": "None up to 923 K in rev-vdW-DF2, r²SCAN+rVV10, optB88-vdW and RPBE. On a nitride the model has only some of the states through which a real cycle may run, and the metal has to lose its halogens and organic ligands before it joins the film. That can decide the outcome, so a lack of growth may be false. The precursor's carbon has no sink in the model's main runs, so any that stays shuts the face, and limits the growth by assumption. A lack of deposition by the precursor alone, or a window's upper end, is therefore no sign that it's stable. In the other limit, if its carbon can also become graphite with no barrier, which may be too easy, the precursor alone first goes on depositing at 525 °C in rev-vdW-DF2. Only bare C atoms and chains become graphite, so any other fragments can jam the face, and delay that by over 100 K."}, {"member": "H2 and then NH3", "note": "None up to 923 K in RPBE. With shared crowding, 698 K. At 375 °C rev-vdW-DF2 favours solid C after Ta(N(CH3)2)5, by 1.05 eV an atom. The model keeps such atoms on top, for another dose to remove, so a real film may be less pure, or that solid. On a nitride the model has only some of the states through which a real cycle may run, and the metal has to lose its halogens and organic ligands before it joins the film. That can decide the outcome, so a lack of growth may be false. At 425 °C in r²SCAN+rVV10; 425 °C in optB88-vdW the deposit has over 1.25 N for each Ta, so it's partly or wholly a higher nitride, though within 9 at.% of TaN. The precursor's carbon has no sink in the model's main runs, so any that stays shuts the face, and limits the growth by assumption. A lack of deposition by the precursor alone, or a window's upper end, is therefore no sign that it's stable. In the other limit, if its carbon can also become graphite with no barrier, which may be too easy, the precursor alone first goes on depositing at 525 °C in rev-vdW-DF2. Only bare C atoms and chains become graphite, so any other fragments can jam the face, and delay that by over 100 K. In rev-vdW-DF2 at 375 °C more of the metal goes into Ta5N6 than into TaN. It counts as the film because the whole deposit is within 9 at.% of its composition. In rev-vdW-DF2 at 300 to 400 °C a dose converts or removes nearly all of the main solid in the one layer within reach, so with a deeper reach it might go on.", "rev-vdW-DF2": 623.0, "r²SCAN+rVV10": 698.0, "optB88-vdW": 698.0}, {"member": "N2H4", "note": "None up to 923 K in RPBE. With shared crowding, 723 K. At 550 °C rev-vdW-DF2 favours solid C after Ta(N(CH3)2)5, by 1.01 eV an atom. The model keeps such atoms on top, for another dose to remove, so a real film may be less pure, or that solid. On a nitride the model has only some of the states through which a real cycle may run, and the metal has to lose its halogens and organic ligands before it joins the film. That can decide the outcome, so a lack of growth may be false. The precursor's carbon has no sink in the model's main runs, so any that stays shuts the face, and limits the growth by assumption. A lack of deposition by the precursor alone, or a window's upper end, is therefore no sign that it's stable. In the other limit, if its carbon can also become graphite with no barrier, which may be too easy, the precursor alone first goes on depositing at 525 °C in rev-vdW-DF2. Only bare C atoms and chains become graphite, so any other fragments can jam the face, and delay that by over 100 K. In rev-vdW-DF2 at 250 to 400 °C a dose converts or removes nearly all of the main solid in the one layer within reach, so with a deeper reach it might go on.", "rev-vdW-DF2": 823.0, "r²SCAN+rVV10": 873.0, "optB88-vdW": 773.0}, {"member": "NH3", "note": "None up to 923 K in rev-vdW-DF2, r²SCAN+rVV10, optB88-vdW and RPBE. With shared crowding, 698 K. On a nitride the model has only some of the states through which a real cycle may run, and the metal has to lose its halogens and organic ligands before it joins the film. That can decide the outcome, so a lack of growth may be false. The precursor's carbon has no sink in the model's main runs, so any that stays shuts the face, and limits the growth by assumption. A lack of deposition by the precursor alone, or a window's upper end, is therefore no sign that it's stable. In the other limit, if its carbon can also become graphite with no barrier, which may be too easy, the precursor alone first goes on depositing at 525 °C in rev-vdW-DF2. Only bare C atoms and chains become graphite, so any other fragments can jam the face, and delay that by over 100 K. In rev-vdW-DF2 at 325 to 400 °C a dose converts or removes nearly all of the main solid in the one layer within reach, so with a deeper reach it might go on."}, {"member": "NH3 and then H2", "note": "None up to 923 K in RPBE. With shared crowding, 648 K. At 450 °C rev-vdW-DF2 favours solid C after Ta(N(CH3)2)5, by 1.13 eV an atom. The model keeps such atoms on top, for another dose to remove, so a real film may be less pure, or that solid. On a nitride the model has only some of the states through which a real cycle may run, and the metal has to lose its halogens and organic ligands before it joins the film. That can decide the outcome, so a lack of growth may be false. The precursor's carbon has no sink in the model's main runs, so any that stays shuts the face, and limits the growth by assumption. A lack of deposition by the precursor alone, or a window's upper end, is therefore no sign that it's stable. In the other limit, if its carbon can also become graphite with no barrier, which may be too easy, the precursor alone first goes on depositing at 525 °C in rev-vdW-DF2. Only bare C atoms and chains become graphite, so any other fragments can jam the face, and delay that by over 100 K. In rev-vdW-DF2 at 275 to 400 °C a dose converts or removes nearly all of the main solid in the one layer within reach, so with a deeper reach it might go on.", "rev-vdW-DF2": 723.0, "r²SCAN+rVV10": 748.0, "optB88-vdW": 723.0}], "agreement": {"margin": 25.0, "all methods": {"on_each_member's_sign": {"agree": 3, "disagree": 0}, "on_each_pair's_order": {"agree": 2, "disagree": 0, "too_close_to_tell": 1}}, "r²SCAN+rVV10 against rev-vdW-DF2": {"on_each_member's_sign": {"agree": 3, "disagree": 0}, "on_each_pair's_order": {"agree": 3, "disagree": 0}, "mean_difference": 50.0, "mean_absolute_difference_as_percent_of_the_mean_size": 6.9, "mean_absolute_difference_in_changes_between_members_as_percent_of_their_mean_size": 25.0}, "optB88-vdW against rev-vdW-DF2": {"on_each_member's_sign": {"agree": 3, "disagree": 0}, "on_each_pair's_order": {"agree": 2, "disagree": 0, "too_close_to_tell": 1}, "mean_difference": 8.33, "mean_absolute_difference_as_percent_of_the_mean_size": 5.8, "mean_absolute_difference_in_changes_between_members_as_percent_of_their_mean_size": 62.5}}}, {"quantity": "the width of the film's window of self-limited growth up to 400 °C, in K (25 for each temperature in it)", "methods_and_checks": ["Our own mean-field simulations of thermal ALD on one face of the film, every 25 °C from 50 to 650 °C, with rate constants from plane-wave DFT: rev-vdW-DF2's structures and vibrations, and each functional's single points. Doses are 10 Pa of the precursor for 2 s and 100 Pa of each co-reactant for 10 s. optB88-vdW is close kin to rev-vdW-DF2, and RPBE has no dispersion, which can give a molecule a false barrier to landing. The model has only the film's own surface and buries free carbon only where a quantity says so, so it can miss the decomposition that ends a real window. It assumes that by-products never return, so that an uphill cycle can run, that a dose of Si or B limits itself, and that just one layer of a compound film can react in a cycle, and mixes freely. It also assumes that H and a co-reactant's own species don't crowd the precursor's, though in DFT's layers they do. Many windows rest on that, so a note gives rev-vdW-DF2's value with shared crowding where it differs. Each cycle has its own list of steps, whose choice can change a carbon-bearing precursor's growth hundreds of times, and decide whether there is any. A full layer can jam, since a step's products need their whole size in it, which can give a false lack of growth. Growth can be very sensitive to those sizes: making one residue 7% smaller cut one cycle's a hundredfold, and giving fragments that differ only in H their own sizes, in place of one, moved some onsets by over 200 K, in several functionals alike. Growth counts as the film's where it's near its composition, the precursor doesn't go on depositing with its residues, and no one foreign solid stays favoured, with over one atom a nm² of its foreign elements on the face, through all the doses (in unlimited growth, the precursor's) of the last cycle, or of most of the last ones where they swing. One usually is after some dose, so a real film may be impure. Growth doesn't count as self-limited where a longer dose of the precursor, or of a co-reactant with Al or Zn, was found to raise the deposit steeply, to several layers. All four functionals put every checked deposition from a halide, a carbonyl or RuO4 too far uphill, by about half of its enthalpy's mean size, so a lack of growth, or etching, may be false even where they agree. This model missed our pass mark against published processes (70% of each outcome right, and temperatures within 50 K, better than guessing their median and 75% in order). So did an earlier version, whose cases guided its changes. It ran at its own doses, on flat faces, and is fitted to no case, but wasn't built blind to any. Growth counted, self-limited or not, at any temperature that the paper tried, unless one foreign solid stayed favoured. The figures are rev-vdW-DF2's. Its new cases are too few for a pass. Of 6 processes that grew the metal, it grew it in 3, but all of those are just old cases with one more dose. In 6 that grew an oxide or a nitride, it grew no metal, but nothing else either. For 7 precursors, its temperatures of decomposition were a mean 219 K from the published ones (42% of the absolute temperature; +162 K with its sign), or 120 K (23%; +40 K) if their carbon can become graphite, against 85 K for guessing their median. Many of the published ones are only upper bounds, and one is disputed. On the old cases, which are no test of the changes, it grew the metal in 19 of the 24 that did (RPBE in 4, and rev-vdW-DF2 in 2 if every adsorbate crowds every other), and wrongly in 3 of the 11 that didn't. It was off by 78 K (16%; +58 K) in 18 lowest reported temperatures of growth, against 47 K for guessing, and by 267 K (50%; +255 K) in 8 of decomposition, or 126 K (24%; +37 K) with graphite, against 86 K. Temperatures outside 50 to 650 °C count as those ends, and without graphite 9 of the 15 precursors didn't decompose below 650 °C. Most of the processes that grew the metal burn the ligands of Ru, Rh or Ir, and none confirms the model's growth from a chloride, or of a silicide or an aluminide. The model also missed our pass mark on published processes for Co, Cu, Ni, Pt, W and four nitrides, with no silicide or aluminide among them. They were listed beforehand, but the model was then changed after runs on closely related cycles, and a few weren't calculated. In rev-vdW-DF2 it grew the metal in 13 of 15 that did (7 if every adsorbate crowds every other, and 4 in RPBE), though two of those were only a Cu precursor's own decomposition. The count stayed at 13 until more of nitrogen's steps were added, which made it 14, but that came after these results had been seen, so the gain is no test. It grew the metal in just 2 of 12 more that had been set aside as poorer tests. It grew a conducting nitride in 2 of 10 that did, and only from 450 °C. Of 28 that gave an oxide, another nitride or nothing, it wrongly grew the conductor in 11 (4 with that crowding), and nothing in 14. With O₂ or O₃ as the only co-reactant, all 12 processes of Co, Cu, Ni and W really gave oxides, but it gave the metal in 7. It was off by a mean 122 K (23% of the absolute temperature; +89 K with its sign) in 11 lowest reported temperatures of growth, most of all on the nitrides, against 79 K for guessing their median. In 11 temperatures of decomposition, many only bounds and none on Cu or Ni, it was off by 264 K (51%; +264 K), or 135 K (26%; +84 K) with graphite, against 66 K. Those figures count as 650 °C the 2 that didn't grow below that, and the 7 that didn't decompose (1 with graphite)."], "members": [{"member": "(CH3)2NNH2", "note": "On a nitride the model has only some of the states through which a real cycle may run, and the metal has to lose its halogens and organic ligands before it joins the film. That can decide the outcome, so a lack of growth may be false. The precursor's carbon has no sink in the model's main runs, so any that stays shuts the face, and limits the growth by assumption. A lack of deposition by the precursor alone, or a window's upper end, is therefore no sign that it's stable. In the other limit, if its carbon can also become graphite with no barrier, which may be too easy, the precursor alone first goes on depositing at 525 °C in rev-vdW-DF2. Only bare C atoms and chains become graphite, so any other fragments can jam the face, and delay that by over 100 K.", "rev-vdW-DF2": 0.0, "r²SCAN+rVV10": 0.0, "optB88-vdW": 0.0, "RPBE": 0.0}, {"member": "(CH3)3CNH2", "note": "On a nitride the model has only some of the states through which a real cycle may run, and the metal has to lose its halogens and organic ligands before it joins the film. That can decide the outcome, so a lack of growth may be false. The precursor's carbon has no sink in the model's main runs, so any that stays shuts the face, and limits the growth by assumption. A lack of deposition by the precursor alone, or a window's upper end, is therefore no sign that it's stable. In the other limit, if its carbon can also become graphite with no barrier, which may be too easy, the precursor alone first goes on depositing at 525 °C in rev-vdW-DF2. Only bare C atoms and chains become graphite, so any other fragments can jam the face, and delay that by over 100 K.", "rev-vdW-DF2": 0.0, "r²SCAN+rVV10": 0.0, "optB88-vdW": 0.0, "RPBE": 0.0}, {"member": "H2 and then NH3", "note": "With shared crowding, 0 K. At 375 °C rev-vdW-DF2 favours solid C after Ta(N(CH3)2)5, by 1.05 eV an atom. The model keeps such atoms on top, for another dose to remove, so a real film may be less pure, or that solid. On a nitride the model has only some of the states through which a real cycle may run, and the metal has to lose its halogens and organic ligands before it joins the film. That can decide the outcome, so a lack of growth may be false. At 425 °C in r²SCAN+rVV10; 425 °C in optB88-vdW the deposit has over 1.25 N for each Ta, so it's partly or wholly a higher nitride, though within 9 at.% of TaN. The precursor's carbon has no sink in the model's main runs, so any that stays shuts the face, and limits the growth by assumption. A lack of deposition by the precursor alone, or a window's upper end, is therefore no sign that it's stable. In the other limit, if its carbon can also become graphite with no barrier, which may be too easy, the precursor alone first goes on depositing at 525 °C in rev-vdW-DF2. Only bare C atoms and chains become graphite, so any other fragments can jam the face, and delay that by over 100 K. In rev-vdW-DF2 at 375 °C more of the metal goes into Ta5N6 than into TaN. It counts as the film because the whole deposit is within 9 at.% of its composition. In rev-vdW-DF2 at 300 to 400 °C a dose converts or removes nearly all of the main solid in the one layer within reach, so with a deeper reach it might go on.", "rev-vdW-DF2": 75.0, "r²SCAN+rVV10": 0.0, "optB88-vdW": 0.0, "RPBE": 0.0}, {"member": "N2H4", "note": "On a nitride the model has only some of the states through which a real cycle may run, and the metal has to lose its halogens and organic ligands before it joins the film. That can decide the outcome, so a lack of growth may be false. The precursor's carbon has no sink in the model's main runs, so any that stays shuts the face, and limits the growth by assumption. A lack of deposition by the precursor alone, or a window's upper end, is therefore no sign that it's stable. In the other limit, if its carbon can also become graphite with no barrier, which may be too easy, the precursor alone first goes on depositing at 525 °C in rev-vdW-DF2. Only bare C atoms and chains become graphite, so any other fragments can jam the face, and delay that by over 100 K. In rev-vdW-DF2 at 250 to 400 °C a dose converts or removes nearly all of the main solid in the one layer within reach, so with a deeper reach it might go on.", "rev-vdW-DF2": 0.0, "r²SCAN+rVV10": 0.0, "optB88-vdW": 0.0, "RPBE": 0.0}, {"member": "NH3", "note": "On a nitride the model has only some of the states through which a real cycle may run, and the metal has to lose its halogens and organic ligands before it joins the film. That can decide the outcome, so a lack of growth may be false. The precursor's carbon has no sink in the model's main runs, so any that stays shuts the face, and limits the growth by assumption. A lack of deposition by the precursor alone, or a window's upper end, is therefore no sign that it's stable. In the other limit, if its carbon can also become graphite with no barrier, which may be too easy, the precursor alone first goes on depositing at 525 °C in rev-vdW-DF2. Only bare C atoms and chains become graphite, so any other fragments can jam the face, and delay that by over 100 K. In rev-vdW-DF2 at 325 to 400 °C a dose converts or removes nearly all of the main solid in the one layer within reach, so with a deeper reach it might go on.", "rev-vdW-DF2": 0.0, "r²SCAN+rVV10": 0.0, "optB88-vdW": 0.0, "RPBE": 0.0}, {"member": "NH3 and then H2", "note": "With shared crowding, 50 K. On a nitride the model has only some of the states through which a real cycle may run, and the metal has to lose its halogens and organic ligands before it joins the film. That can decide the outcome, so a lack of growth may be false. The precursor's carbon has no sink in the model's main runs, so any that stays shuts the face, and limits the growth by assumption. A lack of deposition by the precursor alone, or a window's upper end, is therefore no sign that it's stable. In the other limit, if its carbon can also become graphite with no barrier, which may be too easy, the precursor alone first goes on depositing at 525 °C in rev-vdW-DF2. Only bare C atoms and chains become graphite, so any other fragments can jam the face, and delay that by over 100 K. In rev-vdW-DF2 at 275 to 400 °C a dose converts or removes nearly all of the main solid in the one layer within reach, so with a deeper reach it might go on.", "rev-vdW-DF2": 0.0, "r²SCAN+rVV10": 0.0, "optB88-vdW": 0.0, "RPBE": 0.0}], "agreement": {"margin": 25.0, "all methods but RPBE": {"on_each_member's_sign": {"agree": 0, "disagree": 0, "too_close_to_tell": 6}, "on_each_pair's_order": {"agree": 0, "disagree": 0, "too_close_to_tell": 15}}, "all methods": {"on_each_member's_sign": {"agree": 0, "disagree": 0, "too_close_to_tell": 6}, "on_each_pair's_order": {"agree": 0, "disagree": 0, "too_close_to_tell": 15}}, "r²SCAN+rVV10 against rev-vdW-DF2": {"on_each_member's_sign": {"agree": 0, "disagree": 0, "too_close_to_tell": 6}, "on_each_pair's_order": {"agree": 0, "disagree": 0, "too_close_to_tell": 15}, "mean_difference": -12.5, "mean_absolute_difference_as_percent_of_the_mean_size": null, "mean_absolute_difference_in_changes_between_members_as_percent_of_their_mean_size": null}, "optB88-vdW against rev-vdW-DF2": {"on_each_member's_sign": {"agree": 0, "disagree": 0, "too_close_to_tell": 6}, "on_each_pair's_order": {"agree": 0, "disagree": 0, "too_close_to_tell": 15}, "mean_difference": -12.5, "mean_absolute_difference_as_percent_of_the_mean_size": null, "mean_absolute_difference_in_changes_between_members_as_percent_of_their_mean_size": null}, "RPBE against rev-vdW-DF2": {"on_each_member's_sign": {"agree": 0, "disagree": 0, "too_close_to_tell": 6}, "on_each_pair's_order": {"agree": 0, "disagree": 0, "too_close_to_tell": 15}, "mean_difference": -12.5, "mean_absolute_difference_as_percent_of_the_mean_size": null, "mean_absolute_difference_in_changes_between_members_as_percent_of_their_mean_size": null}}}]}